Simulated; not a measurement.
{"material": "I-42d CuAlS₂(110) on Fm-3m SrSe(100)", "family": "junctions of semiconductors and insulators", "design": {"substrate": "SrSe", "film": "CuAlS2", "fit": 1}, "method": "One abrupt interface between two stoichiometric slabs in vacuum, at 0 K, with the film strained to the substrate. Indices are on the axes of each space group's standard setting. Each crystal was relaxed beforehand in r²SCAN+rVV10 in VASP. The learned potential PET-MAD ranked its faces and endings, and with D3 chose the arrangement, and but for magnetic metals and some other magnets set the film's thinning and inner displacements and each slab's far face, which DFT holds as they are. r²SCAN+rVV10 in our DFT code (PAW, 480 eV, dipole correction) relaxed up to 6 Å on each side of the interface, and the same atoms of each slab alone, for up to three pairs of endings. The values are those of the pair with the highest work of separation less the cost of its two cuts, which is the potential's less what the bare slabs gain in DFT. Band edges are those of the unstrained bulk crystals in HSE06, plus any spin–orbit shift from r²SCAN in VASP, lined up by the atoms' potentials in each slab's middle, and followed to the interface along any field there.", "check_against_measurements": {"summary": "The valence offsets were compared with published measurements on 103 pairs, whatever face was measured, and the conduction offsets on 40, many of them derived from measured gaps. They were 0.91 and 0.93 eV off (root mean square). Half of the valence offsets were within 0.38 eV, but 19 missed by over 1 eV, and the worst by 3.9 eV. Sorted afterwards, those with a face that is said to be made neutral by a partly filled plane, or with a warning of a field, did no better than predicting no change, and those with a gap of over 6 eV were about 1.2 eV off. The work and the dipole are unchecked. About a fifth of the library was added after this comparison: most of its magnets, ordered alloys and semimetals, every crystal of over 24 atoms, and those with Pr, Nd or a noble gas.", "properties": {"valence offset": {"bar": "missed, with a mean error in a change of 0.92 eV, against a bar of 0.35 and 1.76 for predicting no change", "least_change_taken_as_resolved": "0.95 eV"}, "conduction offset": {"bar": "missed, with a mean error in a change of 0.70 eV, against a bar of 0.35 and 1.42 for predicting no change", "least_change_taken_as_resolved": "0.95 eV"}}}, "known_limit": "Our DFT code often warns that a k-mesh, which is shifted off Γ, lacks the crystal's symmetry. For 107 bulk crystals with that warning, the HSE06 gaps were within 0.1 eV of VASP's. Its effect on the slabs is untested.", "warnings": ["Nothing tests how far the two crystals would react in time, or whether this interface could be grown. Other faces, endings or oxygen contents can give very different values."], "substrate": {"formula": "SrSe", "space_group": "Fm-3m", "lattice_lengths_A": [6.251, 6.251, 6.251], "face": "(100)", "cells_in_the_ending": 1, "outer_planes_before_relaxing": "SrSe, SrSe at 3.1 Å", "on_the_relaxed_bare_face": "each element's outermost atom lies at a depth of 0.0 Å for Se and 0.1 Å for Sr", "hse06_gap_eV": 2.94, "r2scan_rvv10_gap_without_spin_orbit_coupling_eV": 2.6, "spin_orbit_coupling_included": true, "bare_ionisation_energy_eV": 4.91, "bare_electron_affinity_eV": 1.97}, "film": {"formula": "CuAlS2", "space_group": "I-42d", "lattice_lengths_A": [5.277, 5.277, 10.446], "face": "(110)", "cells_in_the_ending": 1, "outer_planes_before_relaxing": "CuAlS₂, CuAlS₂ at 1.9 Å", "on_the_relaxed_bare_face": "each element's outermost atom lies at a depth of 0.0 Å for S, 0.9 Å for Al and 0.9 Å for Cu", "note": "The lattice lengths are the unstrained crystal's, and the bare levels the strained film's.", "hse06_gap_eV": 3.14, "r2scan_rvv10_gap_without_spin_orbit_coupling_eV": 2.24, "spin_orbit_coupling_included": true, "bare_ionisation_energy_eV": 6.39, "bare_electron_affinity_eV": 3.25}, "fit": "3 cells of CuAlS₂(110) on 6 of SrSe(100), with [1-11] along [001], in 117.2 Å² and 192 atoms; the film is strained by +3.0% and −2.7% in the plane and +0.0% along its normal", "values": {"valence_offset_eV": 0.2, "conduction_offset_eV": 0.39, "work_of_separation_J_per_m2": 0.52, "shortest_distance_across_A": 2.48, "interface_dipole_eV": 1.68, "alignment": "staggered (type II), with the lower conduction edge in SrSe and the higher valence edge in CuAlS₂"}, "standard_errors": {}, "definitions": {"valence_offset_eV": "The film's valence edge less the substrate's.", "conduction_offset_eV": "The film's conduction edge less the substrate's.", "work_of_separation_J_per_m2": "The energy to part the interface into two relaxed slabs, with the film still strained.", "shortest_distance_across_A": "The shortest distance between an atom of the substrate and one of the film.", "interface_dipole_eV": "How far joining raises the film's levels against the substrate's, from where a common vacuum level puts them."}, "search": ["the learned potential PET-MAD, with D3's dispersion, relaxed 32 placings, and has a work of separation of 0.52 J/m² for this one", "SrSe ends, before relaxing and in one cell of its face, in SrSe, SrSe at 3.1 Å", "CuAlS₂ ends, before relaxing and in one cell of its face, in CuAlS₂, CuAlS₂ at 1.9 Å"], "other_endings": [], "bonding": "shortest distance across 2.48 Å (Al–Se, the film's atom first); contacts within 1.17 times their covalent radii and 0.7 Å of both atoms' shortest: Al–Se 1.7 per nm² at 2.48–2.49 Å, Cu–Se 0.9 per nm² at 2.51 Å, S–Sr 4.3 per nm² at 2.88–3.39 Å, Cu–Sr 0.9 per nm² at 3.54 Å", "structure": {"cell_A": [[4.42, 4.42, 0.0], [-13.261, 13.261, 0.0], [0.0, 0.0, 50.4]], "symbols": "Sr Se Sr Se Sr Se Sr Se Sr Se Sr Se Sr Se Sr Se Sr Se Sr Se Sr Se Sr Se Sr Se Sr Se Sr Se Sr Se Sr Se Sr Se Sr Se Sr Se Sr Se Sr Se Sr Se Sr Se Sr Se Sr Se Sr Se Sr Se Sr Se Sr Se Sr Se Sr Se Sr Se Sr Se Sr Se Sr Se S Cu Al S S Cu Al S S Cu Al S S Cu Al S S Cu Al S S Cu Al S S Cu Al S S Cu Al S S Cu Al S S Cu Al S S Cu Al S S Cu Al S S Cu Al S S Cu Al S S Cu Al S S Cu Al S S Cu Al S S Cu Al S S Cu Al S S Cu Al S S Cu Al S S Cu Al S S Cu Al S S Cu Al S S Cu Al S S Cu Al S S Cu Al S S Cu Al S S Cu Al S S Cu Al S", "substrate_atoms": 72, "positions_from_the_learned_potential_A": [[-6.63, 11.05, 7.49], [-8.84, 8.84, 7.4], [-8.84, 8.85, 10.52], [-6.63, 11.05, 10.55], [-6.63, 11.05, 13.66], [-8.84, 8.84, 13.66], [-8.84, 8.84, 16.78], [-6.63, 11.05, 16.78], [-6.61, 11.08, 19.98], [-8.82, 8.87, 19.97], [-8.83, 8.96, 23.15], [-6.6, 11.18, 23.11], [-11.05, 11.05, 7.49], [-8.84, 13.27, 7.4], [-8.84, 13.27, 10.52], [-11.05, 11.05, 10.55], [-11.05, 11.05, 13.66], [-8.84, 13.26, 13.66], [-8.84, 13.26, 16.78], [-11.05, 11.05, 16.78], [-10.99, 11.14, 19.9], [-8.74, 13.31, 19.92], [-8.66, 13.53, 23.07], [-10.86, 11.43, 23.24], [-2.21, 6.63, 7.49], [-4.42, 4.42, 7.4], [-4.42, 4.43, 10.52], [-2.21, 6.63, 10.55], [-2.21, 6.63, 13.66], [-4.42, 4.42, 13.66], [-4.42, 4.42, 16.78], [-2.21, 6.63, 16.78], [-2.26, 6.54, 19.92], [-0.12, 8.81, 19.91], [-0.06, 8.59, 23.1], [-2.35, 6.39, 22.92], [-6.63, 6.63, 7.49], [-4.42, 8.84, 7.4], [-4.42, 8.85, 10.52], [-6.63, 6.63, 10.55], [-6.63, 6.63, 13.66], [-4.42, 8.84, 13.66], [-4.42, 8.84, 16.78], [-6.63, 6.63, 16.78], [-2.27, 10.99, 19.91], [-4.49, 8.8, 19.96], [-4.5, 8.6, 23.07], [-2.46, 10.98, 23.46], [2.21, 2.21, 7.49], [0.0, 0.0, 7.4], [-13.26, 13.27, 10.52], [2.21, 2.21, 10.55], [2.21, 2.21, 13.66], [0.0, 0.0, 13.66], [0.0, 0.0, 16.78], [2.21, 2.21, 16.78], [-11.0, 15.51, 19.82], [-13.19, 13.28, 19.88], [0.02, 0.2, 23.01], [-10.86, 15.54, 22.74], [-2.21, 2.21, 7.49], [0.0, 4.42, 7.4], [0.0, 4.43, 10.52], [-2.21, 2.21, 10.55], [-2.21, 2.21, 13.66], [0.0, 4.42, 13.66], [0.0, 4.42, 16.78], [-2.21, 2.21, 16.78], [2.18, 6.6, 19.87], [-0.02, 4.38, 19.85], [0.0, 4.29, 22.98], [2.15, 6.52, 22.85], [-3.77, 6.27, 43.0], [-4.76, 12.65, 42.08], [-5.34, 7.42, 42.09], [-3.01, 11.31, 42.61], [-5.33, 9.25, 40.81], [-6.93, 11.17, 40.98], [-3.25, 10.07, 40.76], [-1.57, 8.52, 40.73], [-3.07, 11.4, 38.92], [-5.38, 7.88, 38.96], [-4.64, 13.05, 38.94], [-3.76, 6.25, 38.89], [-1.56, 8.44, 37.08], [-3.17, 10.09, 37.05], [-6.88, 10.83, 37.04], [-5.28, 9.19, 37.03], [-3.81, 6.25, 35.21], [-4.64, 13.04, 35.19], [-5.4, 7.88, 35.2], [-3.03, 11.39, 35.15], [-5.24, 9.18, 33.35], [-6.85, 10.83, 33.32], [-3.19, 10.09, 33.31], [-1.6, 8.46, 33.3], [-3.07, 11.4, 31.48], [-5.38, 7.88, 31.46], [-4.67, 13.04, 31.47], [-3.77, 6.23, 31.42], [-1.55, 8.54, 29.69], [-3.15, 10.21, 29.49], [-6.89, 10.85, 29.54], [-5.25, 9.27, 29.6], [-3.7, 6.43, 27.85], [-4.68, 13.02, 27.77], [-5.31, 8.04, 27.72], [-2.92, 11.5, 27.61], [-5.02, 9.33, 25.88], [-6.87, 10.74, 25.61], [-2.88, 10.16, 25.78], [-1.47, 8.46, 25.73], [3.6, 4.79, 43.0], [-1.81, 6.76, 42.08], [2.03, 5.95, 42.09], [-0.06, 5.42, 42.61], [-2.38, 3.35, 40.81], [-3.98, 5.27, 40.98], [-0.3, 4.18, 40.76], [1.38, 2.63, 40.73], [-0.13, 5.51, 38.92], [1.99, 6.4, 38.96], [-1.7, 7.16, 38.94], [3.61, 4.77, 38.89], [1.39, 2.55, 37.08], [-0.22, 4.2, 37.05], [-3.93, 4.93, 37.04], [-2.34, 3.3, 37.03], [3.56, 4.77, 35.21], [-1.69, 7.14, 35.19], [1.97, 6.41, 35.2], [-0.08, 5.49, 35.15], [-2.29, 3.28, 33.35], [-3.9, 4.93, 33.32], [-0.24, 4.2, 33.31], [1.35, 2.56, 33.3], [-0.13, 5.51, 31.48], [1.99, 6.41, 31.46], [-1.72, 7.14, 31.47], [3.6, 4.76, 31.42], [1.42, 2.51, 29.6], [-0.19, 4.14, 29.52], [-3.91, 4.99, 29.57], [-2.33, 3.33, 29.66], [3.55, 4.78, 27.78], [-1.67, 7.47, 27.71], [1.92, 6.38, 27.87], [-0.18, 5.69, 27.85], [-2.28, 3.3, 26.1], [-3.96, 4.68, 26.55], [-0.27, 3.75, 26.86], [1.17, 2.66, 25.67], [-6.71, 12.16, 43.0], [-12.13, 14.13, 42.08], [-8.29, 13.31, 42.09], [-10.38, 12.78, 42.61], [-8.28, 15.14, 40.81], [3.39, 3.8, 40.98], [-10.62, 11.55, 40.76], [-8.94, 10.0, 40.73], [-10.44, 12.87, 38.92], [-8.32, 13.77, 38.96], [1.25, 1.26, 38.94], [-6.7, 12.14, 38.89], [-8.92, 9.91, 37.08], [-10.53, 11.56, 37.05], [3.44, 3.46, 37.04], [-8.23, 15.09, 37.03], [-6.76, 12.14, 35.21], [-12.01, 14.51, 35.19], [-8.35, 13.77, 35.2], [-10.4, 12.86, 35.15], [-8.19, 15.07, 33.35], [-9.8, 16.72, 33.32], [-10.56, 11.57, 33.31], [-8.97, 9.93, 33.3], [-10.44, 12.88, 31.48], [-8.32, 13.77, 31.46], [1.23, 1.25, 31.47], [-6.71, 12.12, 31.42], [-8.94, 9.92, 29.63], [-10.57, 11.57, 29.53], [-9.79, 16.69, 29.59], [-8.26, 15.01, 29.53], [-6.79, 12.08, 27.64], [1.25, 1.34, 27.57], [-8.48, 13.61, 27.73], [-10.56, 12.74, 27.5], [-8.38, 14.88, 25.88], [-10.04, 16.28, 26.42], [-10.65, 11.2, 25.72], [-8.95, 9.83, 25.88]], "relaxed_positions_A": [[-6.63, 11.05, 7.49], [-8.84, 8.84, 7.4], [-8.84, 8.85, 10.52], [-6.63, 11.05, 10.55], [-6.63, 11.05, 13.66], [-8.84, 8.84, 13.66], [-8.84, 8.84, 16.78], [-6.63, 11.05, 16.78], [-6.61, 11.08, 19.97], [-8.82, 8.87, 19.98], [-8.82, 8.97, 23.14], [-6.59, 11.19, 23.11], [-11.05, 11.05, 7.49], [-8.84, 13.27, 7.4], [-8.84, 13.27, 10.52], [-11.05, 11.05, 10.55], [-11.05, 11.05, 13.66], [-8.84, 13.26, 13.66], [-8.84, 13.26, 16.78], [-11.05, 11.05, 16.78], [-10.98, 11.15, 19.88], [-8.73, 13.32, 19.93], [-8.65, 13.55, 23.07], [-10.85, 11.45, 23.25], [-2.21, 6.63, 7.49], [-4.42, 4.42, 7.4], [-4.42, 4.43, 10.52], [-2.21, 6.63, 10.55], [-2.21, 6.63, 13.66], [-4.42, 4.42, 13.66], [-4.42, 4.42, 16.78], [-2.21, 6.63, 16.78], [-2.26, 6.54, 19.91], [-0.12, 8.81, 19.92], [-0.07, 8.59, 23.09], [-2.35, 6.39, 22.92], [-6.63, 6.63, 7.49], [-4.42, 8.84, 7.4], [-4.42, 8.85, 10.52], [-6.63, 6.63, 10.55], [-6.63, 6.63, 13.66], [-4.42, 8.84, 13.66], [-4.42, 8.84, 16.78], [-6.63, 6.63, 16.78], [-2.27, 11.0, 19.89], [-4.49, 8.8, 19.97], [-4.49, 8.6, 23.07], [-2.45, 10.98, 23.49], [2.21, 2.21, 7.49], [0.0, 0.0, 7.4], [-13.26, 13.27, 10.52], [2.21, 2.21, 10.55], [2.21, 2.21, 13.66], [0.0, 0.0, 13.66], [0.0, 0.0, 16.78], [2.21, 2.21, 16.78], [-11.0, 15.52, 19.81], [-13.18, 13.29, 19.87], [0.03, 0.21, 22.98], [-10.85, 15.55, 22.73], [-2.21, 2.21, 7.49], [0.0, 4.42, 7.4], [0.0, 4.43, 10.52], [-2.21, 2.21, 10.55], [-2.21, 2.21, 13.66], [0.0, 4.42, 13.66], [0.0, 4.42, 16.78], [-2.21, 2.21, 16.78], [2.18, 6.61, 19.86], [-0.02, 4.39, 19.85], [0.0, 4.3, 22.95], [2.16, 6.52, 22.85], [-3.76, 6.27, 43.03], [-4.75, 12.65, 42.11], [-5.33, 7.42, 42.12], [-3.0, 11.31, 42.64], [-5.32, 9.25, 40.84], [-6.92, 11.17, 41.01], [-3.24, 10.07, 40.79], [-1.56, 8.52, 40.76], [-3.07, 11.4, 38.95], [-5.37, 7.88, 38.99], [-4.64, 13.05, 38.96], [-3.75, 6.25, 38.92], [-1.55, 8.44, 37.11], [-3.16, 10.09, 37.08], [-6.87, 10.83, 37.07], [-5.28, 9.19, 37.06], [-3.8, 6.25, 35.24], [-4.63, 13.04, 35.22], [-5.39, 7.88, 35.23], [-3.02, 11.39, 35.18], [-5.23, 9.18, 33.38], [-6.84, 10.83, 33.34], [-3.18, 10.09, 33.34], [-1.59, 8.46, 33.33], [-3.07, 11.4, 31.51], [-5.37, 7.88, 31.49], [-4.66, 13.04, 31.5], [-3.76, 6.23, 31.45], [-1.54, 8.53, 29.7], [-3.14, 10.2, 29.52], [-6.89, 10.86, 29.56], [-5.25, 9.27, 29.62], [-3.71, 6.43, 27.86], [-4.69, 13.02, 27.8], [-5.32, 8.04, 27.73], [-2.92, 11.5, 27.63], [-5.02, 9.32, 25.9], [-6.88, 10.74, 25.56], [-2.88, 10.17, 25.79], [-1.49, 8.45, 25.75], [3.61, 4.79, 43.03], [-1.8, 6.76, 42.11], [2.04, 5.95, 42.12], [-0.05, 5.42, 42.64], [-2.38, 3.35, 40.84], [-3.97, 5.27, 41.01], [-0.3, 4.18, 40.79], [1.39, 2.63, 40.76], [-0.12, 5.51, 38.95], [2.0, 6.4, 38.99], [-1.69, 7.16, 38.96], [3.62, 4.77, 38.92], [1.4, 2.55, 37.11], [-0.21, 4.2, 37.08], [-3.92, 4.94, 37.07], [-2.33, 3.3, 37.06], [3.56, 4.77, 35.24], [-1.69, 7.14, 35.22], [1.97, 6.41, 35.23], [-0.08, 5.49, 35.18], [-2.29, 3.28, 33.38], [-3.9, 4.93, 33.34], [-0.24, 4.2, 33.34], [1.35, 2.56, 33.33], [-0.12, 5.51, 31.51], [2.0, 6.41, 31.49], [-1.71, 7.14, 31.5], [3.61, 4.76, 31.45], [1.41, 2.51, 29.62], [-0.19, 4.15, 29.59], [-3.91, 4.99, 29.59], [-2.33, 3.32, 29.67], [3.54, 4.76, 27.81], [-1.65, 7.44, 27.72], [1.92, 6.38, 27.88], [-0.17, 5.66, 27.86], [-2.29, 3.28, 26.1], [-3.98, 4.67, 26.56], [-0.26, 3.72, 26.84], [1.17, 2.62, 25.67], [-6.71, 12.16, 43.03], [-12.12, 14.13, 42.11], [-8.28, 13.31, 42.12], [-10.37, 12.79, 42.64], [-8.27, 15.14, 40.84], [3.39, 3.8, 41.01], [-10.61, 11.55, 40.79], [-8.93, 10.0, 40.76], [-10.43, 12.87, 38.95], [-8.32, 13.77, 38.99], [1.26, 1.26, 38.96], [-6.7, 12.14, 38.92], [-8.92, 9.91, 37.11], [-10.53, 11.56, 37.08], [3.45, 3.46, 37.07], [-8.22, 15.09, 37.06], [-6.75, 12.14, 35.24], [-12.0, 14.51, 35.22], [-8.34, 13.78, 35.23], [-10.39, 12.86, 35.18], [-8.18, 15.07, 33.38], [-9.79, 16.72, 33.34], [-10.55, 11.57, 33.34], [-8.96, 9.93, 33.33], [-10.43, 12.88, 31.51], [-8.32, 13.77, 31.49], [1.24, 1.25, 31.5], [-6.71, 12.12, 31.45], [-8.94, 9.92, 29.66], [-10.58, 11.58, 29.53], [-9.78, 16.68, 29.63], [-8.26, 15.0, 29.55], [-6.79, 12.08, 27.66], [1.22, 1.33, 27.58], [-8.47, 13.61, 27.74], [-10.55, 12.75, 27.5], [-8.37, 14.89, 25.89], [-10.06, 16.29, 26.42], [-10.64, 11.19, 25.72], [-8.95, 9.81, 25.9]], "largest_force_eV_per_A": 0.046}, "run_times": ["structure search with the learned potential PET-MAD and D3 (192 atoms): 382 s on 16 vCPUs (AMD EPYC).", "r²SCAN+rVV10 potentials and edges of a bulk crystal in our DFT code, 2 runs (2 to 8 atoms): 6 to 7 s each on 16 vCPUs (AMD EPYC, Intel Xeon).", "HSE06 band edges of a bulk crystal in our DFT code, 2 runs (2 to 8 atoms): 6 to 15 s each on 16 vCPUs (AMD EPYC).", "r²SCAN+rVV10 relaxation of a slab in our DFT code, 3 runs (72 to 192 atoms): 176 to 969 s each on 16 vCPUs (Intel Xeon).", "r²SCAN+rVV10 single point of a slab in our DFT code, 3 runs (72 to 192 atoms): 120 to 434 s each on 16 vCPUs (Intel Xeon)."]}